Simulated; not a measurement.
{"material": "Immm V₃B₄(001) on P-3m1 Hf₂N₂S(0001)", "family": "metals on semiconductors and insulators", "design": {"substrate": "Hf2N2S", "film": "V3B4", "fit": 1}, "method": "One abrupt interface between two stoichiometric slabs in vacuum, at 0 K, with the film strained to the substrate. Indices are on the axes of each space group's standard setting. Each crystal was relaxed beforehand in r²SCAN+rVV10 in VASP. The learned potential PET-MAD ranked its faces and endings, and with D3 chose the arrangement, and but for magnetic metals and some other magnets set the film's thinning and inner displacements and each slab's far face, which DFT holds as they are. r²SCAN+rVV10 in our DFT code (PAW, 480 eV, dipole correction) relaxed up to 6 Å on each side of the interface, and the same atoms of each slab alone, for up to three pairs of endings. The values are those of the pair with the highest work of separation less the cost of its two cuts, which is the potential's less what the bare slabs gain in DFT. Band edges are those of the unstrained bulk crystals in HSE06, plus any spin–orbit shift from r²SCAN in VASP, lined up by the atoms' potentials in each slab's middle, and followed to the interface along any field there.", "check_against_measurements": {"summary": "The barriers were compared with published measurements on 249 pairs, whatever face was measured and with a pair's two barriers related by its measured gap, and were 0.45 eV off for electrons and 0.53 for holes (root mean square), with the largest misses on wide gaps. Their differences between two substrates under one metal beat predicting none, though for electrons only narrowly without the gaps of over 5 eV, but those between two metals on one substrate didn't: they were 0.44 eV off against 0.38, though 70% of those measured at 0.2 eV or more had the right sign. The works were compared with those of 62 pairs, mostly from liquid drops on ceramics or glass and then raised by 28% (the median by which the solid metals' calculated surface energies exceed their liquids' measured surface tensions), and were 0.76 J/m² too high on average, most of all on nitrides, SiC and diamond, and their differences were worse than predicting none (1.04 against 0.54 J/m²). The dipole is unchecked. Where two metals' barriers were calculated to differ by 0.65 eV or more, the measured difference was typically a third of that, so a ranking of metals is the calculation's, and may not hold in real contacts. The 25 electron barriers that were calculated at 0.6 eV or less, with 1.5 eV or more for holes, were 0.5 eV too low on average. About a fifth of the library was added after this comparison: most of its magnets, ordered alloys and semimetals, every crystal of over 24 atoms, and those with Pr, Nd or a noble gas. Eleven electron barriers with those metals, seven of them Cr's, were then 0.77 eV off, or 0.43 without Cr on BN, which was 2.2 eV too low. Three more were stopped unfinished.", "properties": {"electron barrier": {"bar": "missed, with an error in a change of substrate of 0.63 eV, against a bar of 0.40 and 1.31 for predicting no change", "least_change_taken_as_resolved": "0.65 eV"}, "hole barrier": {"bar": "missed, with an error in a change of substrate of 0.80 eV, against a bar of 0.40 and 1.71 for predicting no change", "least_change_taken_as_resolved": "0.8 eV"}}, "failed": {"a barrier's change between two metals on one substrate": "an error of 0.44 eV, against a bar of 0.40 and 0.38 for predicting no change", "work of separation": "an error in a change of 1.04 J/m², against a bar of 0.45 and 0.54 for predicting no change"}}, "known_limit": "Against measurements of liquid metals on crystals with a gap, this method's works of separation did worse than predicting no change. They are those of ideal, clean faces, and can be many times the measured ones, above all on diamond, SiC and nitrides.", "warnings": ["Nothing tests how far the two crystals would react in time, or whether this interface could be grown. Other faces, endings or oxygen contents can give very different values."], "caution": "Some of these results are doubtful; see the notes after them.", "substrate": {"formula": "Hf2N2S", "space_group": "P-3m1", "lattice_lengths_A": [3.571, 3.571, 6.394], "face": "(0001)", "cells_in_the_ending": 1, "outer_planes_before_relaxing": "N, Hf at 0.4 Å, S at 2.3 Å", "on_the_relaxed_bare_face": "each element's outermost atom lies at a depth of 0.0 Å for N, 0.5 Å for Hf and 2.4 Å for S", "hse06_gap_eV": 1.75, "r2scan_rvv10_gap_without_spin_orbit_coupling_eV": 1.18, "spin_orbit_coupling_included": true, "bare_ionisation_energy_eV": 6.06, "bare_electron_affinity_eV": 4.31}, "film": {"formula": "V3B4", "space_group": "Immm", "lattice_lengths_A": [2.967, 3.022, 13.148], "face": "(001)", "cells_in_the_ending": 1, "outer_planes_before_relaxing": "V, B at 0.7 Å, B at 1.6 Å, V at 2.5 Å", "on_the_relaxed_bare_face": "each element's outermost atom lies at a depth of 0.0 Å for V and 0.5 Å for B", "note": "The lattice lengths are the unstrained crystal's, and the bare levels the strained film's.", "bare_work_function_eV": 3.98}, "fit": "6 cells of V₃B₄(001) on 5 of Hf₂N₂S(0001), with [010] along [1-100], in 55.2 Å² and 184 atoms; the film is strained by +2.3% and +0.3% in the plane and −0.4% along its normal", "values": {"electron_barrier_eV": 0.18, "hole_barrier_eV": 1.57, "work_of_separation_J_per_m2": 3.57, "shortest_distance_across_A": 1.94, "interface_dipole_eV": -0.5}, "standard_errors": {"electron_barrier_eV": 0.2, "hole_barrier_eV": 0.2, "interface_dipole_eV": 0.2}, "definitions": {"electron_barrier_eV": "The substrate's conduction edge less the Fermi level.", "hole_barrier_eV": "The Fermi level less the substrate's valence edge.", "work_of_separation_J_per_m2": "The energy to part the interface into two relaxed slabs, with the film still strained.", "shortest_distance_across_A": "The shortest distance between an atom of the substrate and one of the film.", "interface_dipole_eV": "How far joining raises the film's levels against the substrate's, from where a common vacuum level puts them.", "standard_errors": "Rough allowances for tied endings, a field in a slab, charge in r²SCAN's bands or a semimetal's gap on the k-mesh. They aren't statistical, and leave out the method's own error."}, "search": ["the learned potential PET-MAD, with D3's dispersion, relaxed 32 placings, and has a work of separation of 3.83 J/m² for this one", "Hf₂N₂S ends, before relaxing and in one cell of its face, in N, Hf at 0.4 Å, S at 2.3 Å", "V₃B₄ ends, before relaxing and in one cell of its face, in V, B at 0.7 Å, B at 1.6 Å, V at 2.5 Å"], "other_endings": [], "bonding": "shortest distance across 1.94 Å (V–N, the film's atom first); contacts within 1.17 times their covalent radii and 0.7 Å of both atoms' shortest: V–N 14.5 per nm² at 1.94–2.42 Å, B–Hf 5.4 per nm² at 2.73–2.86 Å, V–Hf 3.6 per nm² at 2.74 Å", "structure": {"cell_A": [[0.0, 6.185, 0.0], [-8.927, -3.092, 0.0], [0.0, 0.0, 50.4]], "symbols": "N Hf S Hf N N Hf S Hf N N Hf S Hf N N Hf S Hf N N Hf S Hf N N Hf S Hf N N Hf S Hf N N Hf S Hf N N Hf S Hf N N Hf S Hf N N Hf S Hf N N Hf S Hf N N Hf S Hf N N Hf S Hf N N Hf S Hf N N Hf S Hf N N Hf S Hf N N Hf S Hf N N Hf S Hf N N Hf S Hf N V B B V B B V V B B V B B V V B B V B B V V B B V B B V V B B V B B V V B B V B B V V B B V B B V V B B V B B V V B B V B B V V B B V B B V V B B V B B V V B B V B B V", "substrate_atoms": 100, "positions_from_the_learned_potential_A": [[-7.14, 2.06, 6.66], [-5.36, 1.03, 7.2], [-7.14, 0.0, 9.09], [-7.14, 2.06, 10.97], [-5.36, 1.03, 11.42], [-7.14, 2.06, 13.14], [-5.36, 1.03, 13.59], [-7.14, 0.0, 15.48], [-7.14, 2.06, 17.37], [-5.36, 1.03, 17.82], [-7.14, 2.06, 19.54], [-5.36, 1.03, 19.98], [-7.14, 0.0, 21.88], [-7.14, 2.06, 23.77], [-5.36, 1.03, 24.21], [-7.16, 2.06, 25.94], [-5.36, 1.03, 26.36], [-7.13, -0.03, 28.27], [-7.11, 2.07, 29.91], [-5.36, 1.12, 30.74], [-3.57, 2.06, 6.66], [-1.79, 1.03, 7.2], [-3.57, 0.0, 9.09], [-3.57, 2.06, 10.97], [-1.79, 1.03, 11.42], [-3.57, 2.06, 13.14], [-1.79, 1.03, 13.59], [-3.57, 0.0, 15.48], [-3.57, 2.06, 17.37], [-1.79, 1.03, 17.82], [-3.57, 2.06, 19.54], [-1.79, 1.03, 19.98], [-3.57, 0.0, 21.88], [-3.57, 2.06, 23.77], [-1.79, 1.03, 24.21], [-3.55, 2.06, 25.93], [-1.78, 1.03, 26.37], [-3.59, -0.03, 28.28], [-3.6, 2.07, 29.91], [-2.01, 1.01, 30.81], [-5.36, -1.03, 6.66], [-3.57, 4.12, 7.2], [-5.35, 3.1, 9.09], [-5.36, -1.03, 10.97], [-3.57, 4.12, 11.42], [-5.36, -1.03, 13.14], [-3.57, 4.12, 13.59], [-5.36, 3.09, 15.48], [-5.36, -1.03, 17.37], [-3.57, 4.12, 17.82], [-5.36, -1.03, 19.54], [-3.57, 4.12, 19.98], [-5.36, 3.09, 21.88], [-5.36, -1.03, 23.77], [-3.57, 4.12, 24.21], [-5.36, -1.03, 25.92], [-3.57, 4.12, 26.35], [-5.36, 3.11, 28.16], [-5.36, -0.93, 30.21], [-3.66, 4.06, 30.55], [-0.0, 2.06, 6.66], [-7.14, -2.06, 7.2], [-8.93, -3.09, 9.09], [-0.0, 2.06, 10.97], [-7.14, -2.06, 11.42], [-0.0, 2.06, 13.14], [-7.14, -2.06, 13.59], [0.0, 0.0, 15.48], [-0.0, 2.06, 17.37], [-7.14, -2.06, 17.82], [-0.0, 2.06, 19.54], [-7.14, -2.06, 19.98], [0.0, 0.0, 21.88], [-0.0, 2.06, 23.77], [-7.14, -2.06, 24.21], [-0.0, 2.06, 25.94], [-7.14, -2.06, 26.35], [-0.09, 0.02, 28.34], [-8.87, -1.04, 30.27], [-7.05, -2.13, 30.55], [-1.79, 5.16, 6.66], [-0.0, 4.12, 7.2], [-1.78, 3.1, 9.09], [-1.79, 5.15, 10.97], [-0.0, 4.12, 11.42], [-1.79, 5.15, 13.14], [-0.0, 4.12, 13.59], [-1.79, 3.09, 15.48], [-1.79, 5.15, 17.37], [-0.0, 4.12, 17.82], [-1.79, 5.15, 19.54], [-0.0, 4.12, 19.98], [-1.79, 3.09, 21.88], [-1.79, 5.15, 23.77], [-0.0, 4.12, 24.21], [-1.78, 5.15, 25.94], [-0.0, 4.12, 26.36], [-1.7, 3.11, 28.34], [-1.84, 5.15, 30.28], [-8.7, 1.01, 30.81], [-5.35, 2.41, 43.74], [-6.84, 0.86, 43.24], [-5.35, 0.86, 42.28], [-6.84, 2.41, 41.38], [-5.35, 0.86, 40.55], [-6.84, 0.86, 39.62], [-8.33, 2.41, 38.97], [-6.84, -2.23, 37.32], [-8.33, 2.41, 36.68], [-6.84, 2.4, 35.75], [-5.35, 0.86, 34.87], [-6.84, 2.39, 34.03], [-8.34, 2.46, 33.19], [-6.87, 0.9, 32.35], [-5.35, -0.68, 43.74], [-6.84, -2.23, 43.24], [-5.35, 3.95, 42.28], [-6.84, -0.68, 41.38], [-5.35, 3.95, 40.55], [-6.84, -2.23, 39.62], [-8.33, -0.68, 38.97], [-6.84, 0.86, 37.32], [-8.32, -0.68, 36.68], [-6.84, -0.68, 35.73], [-5.36, 3.96, 34.87], [-6.83, -0.67, 33.98], [-8.34, -0.74, 33.11], [-6.9, -2.25, 32.43], [-8.33, 2.41, 43.74], [-0.89, 3.95, 43.24], [-8.33, 0.86, 42.28], [-0.89, 5.5, 41.38], [-8.33, 0.86, 40.55], [-0.89, 3.96, 39.62], [-2.38, -0.68, 38.97], [-0.89, 0.86, 37.32], [-2.39, -0.68, 36.68], [-0.9, 5.5, 35.77], [-8.32, 0.86, 34.91], [-0.9, 5.5, 34.06], [-2.37, -0.74, 33.11], [-0.78, 3.97, 32.53], [-8.33, -0.68, 43.74], [-0.89, 0.86, 43.24], [-8.33, -2.23, 42.28], [-0.89, 2.41, 41.38], [-8.33, -2.23, 40.55], [-0.89, 0.86, 39.62], [-2.38, 2.41, 38.97], [-0.89, 3.96, 37.32], [-2.38, 2.41, 36.68], [-0.89, 2.41, 35.77], [-8.33, -2.22, 34.91], [-0.88, 2.4, 34.06], [-2.37, 2.46, 33.19], [-1.0, 0.88, 32.53], [-2.38, -0.68, 43.74], [-3.86, 3.95, 43.24], [-2.38, 3.95, 42.28], [-3.87, -0.68, 41.38], [-2.38, 3.95, 40.55], [-3.87, 3.96, 39.62], [-5.35, -0.68, 38.97], [-3.87, 0.86, 37.32], [-5.35, -0.68, 36.67], [-3.87, -0.68, 35.73], [-2.38, 3.96, 34.91], [-3.88, -0.67, 33.98], [-5.35, -0.73, 33.02], [-3.81, 3.93, 32.43], [-2.38, 2.41, 43.74], [-3.86, 0.86, 43.24], [-2.38, 0.86, 42.28], [-3.87, 2.41, 41.38], [-2.38, 0.86, 40.55], [-3.87, 0.86, 39.62], [-5.35, 2.41, 38.97], [-3.87, 3.96, 37.32], [-5.35, 2.41, 36.67], [-3.87, 2.4, 35.75], [-2.39, 0.86, 34.91], [-3.87, 2.39, 34.02], [-5.36, 2.45, 33.14], [-3.83, 0.9, 32.35]], "relaxed_positions_A": [[-7.14, 2.06, 6.66], [-5.36, 1.03, 7.2], [-7.14, 0.0, 9.09], [-7.14, 2.06, 10.97], [-5.36, 1.03, 11.42], [-7.14, 2.06, 13.14], [-5.36, 1.03, 13.59], [-7.14, 0.0, 15.48], [-7.14, 2.06, 17.37], [-5.36, 1.03, 17.82], [-7.14, 2.06, 19.54], [-5.36, 1.03, 19.98], [-7.14, 0.0, 21.88], [-7.14, 2.06, 23.77], [-5.36, 1.03, 24.21], [-7.16, 2.06, 25.93], [-5.36, 1.04, 26.37], [-7.11, -0.02, 28.27], [-7.12, 2.09, 29.93], [-5.36, 1.13, 30.75], [-3.57, 2.06, 6.66], [-1.79, 1.03, 7.2], [-3.57, 0.0, 9.09], [-3.57, 2.06, 10.97], [-1.79, 1.03, 11.42], [-3.57, 2.06, 13.14], [-1.79, 1.03, 13.59], [-3.57, 0.0, 15.48], [-3.57, 2.06, 17.37], [-1.79, 1.03, 17.82], [-3.57, 2.06, 19.54], [-1.79, 1.03, 19.98], [-3.57, 0.0, 21.88], [-3.57, 2.06, 23.77], [-1.79, 1.03, 24.21], [-3.55, 2.06, 25.93], [-1.78, 1.03, 26.38], [-3.6, -0.02, 28.27], [-3.59, 2.09, 29.93], [-2.0, 1.0, 30.81], [-5.36, -1.03, 6.66], [-3.57, 4.12, 7.2], [-5.35, 3.1, 9.09], [-5.36, -1.03, 10.97], [-3.57, 4.12, 11.42], [-5.36, -1.03, 13.14], [-3.57, 4.12, 13.59], [-5.36, 3.09, 15.48], [-5.36, -1.03, 17.37], [-3.57, 4.12, 17.82], [-5.36, -1.03, 19.54], [-3.57, 4.12, 19.98], [-5.36, 3.09, 21.88], [-5.36, -1.03, 23.77], [-3.57, 4.12, 24.21], [-5.36, -1.03, 25.92], [-3.57, 4.13, 26.37], [-5.36, 3.09, 28.17], [-5.35, -0.92, 30.26], [-3.66, 4.07, 30.52], [-0.0, 2.06, 6.66], [-7.14, -2.06, 7.2], [-8.93, -3.09, 9.09], [-0.0, 2.06, 10.97], [-7.14, -2.06, 11.42], [0.0, 2.06, 13.14], [-7.14, -2.06, 13.59], [0.0, 0.0, 15.48], [0.0, 2.06, 17.37], [-7.14, -2.06, 17.82], [0.0, 2.06, 19.54], [-7.14, -2.06, 19.98], [0.0, 0.0, 21.88], [0.0, 2.06, 23.77], [-7.14, -2.06, 24.21], [-0.0, 2.06, 25.94], [-7.14, -2.06, 26.37], [-0.1, 0.0, 28.34], [-8.87, -1.03, 30.3], [-7.06, -2.11, 30.52], [-1.79, 5.16, 6.66], [-0.0, 4.12, 7.2], [-1.78, 3.1, 9.09], [-1.79, 5.15, 10.97], [0.0, 4.12, 11.42], [-1.79, 5.15, 13.14], [0.0, 4.12, 13.59], [-1.79, 3.09, 15.48], [-1.79, 5.15, 17.37], [0.0, 4.12, 17.82], [-1.79, 5.15, 19.54], [0.0, 4.12, 19.98], [-1.79, 3.09, 21.88], [-1.79, 5.15, 23.77], [0.0, 4.12, 24.21], [-1.78, 5.15, 25.94], [-0.0, 4.12, 26.38], [-1.69, 3.09, 28.34], [-1.84, 5.16, 30.3], [-8.71, 1.0, 30.81], [-5.35, 2.41, 43.76], [-6.84, 0.86, 43.26], [-5.35, 0.87, 42.3], [-6.84, 2.41, 41.4], [-5.35, 0.87, 40.57], [-6.84, 0.87, 39.64], [-8.33, 2.42, 38.99], [-6.84, -2.22, 37.34], [-8.33, 2.41, 36.69], [-6.84, 2.41, 35.75], [-5.35, 0.86, 34.88], [-6.84, 2.4, 34.02], [-8.34, 2.47, 33.17], [-6.87, 0.9, 32.38], [-5.35, -0.68, 43.76], [-6.84, -2.23, 43.26], [-5.35, 3.96, 42.3], [-6.84, -0.68, 41.4], [-5.35, 3.96, 40.57], [-6.84, -2.22, 39.64], [-8.33, -0.68, 38.99], [-6.84, 0.87, 37.34], [-8.32, -0.67, 36.69], [-6.84, -0.68, 35.73], [-5.36, 3.97, 34.88], [-6.83, -0.68, 33.97], [-8.33, -0.75, 33.09], [-6.91, -2.24, 32.45], [-8.33, 2.41, 43.76], [-0.89, 3.96, 43.26], [-8.33, 0.87, 42.3], [-0.89, 5.51, 41.4], [-8.33, 0.87, 40.57], [-0.89, 3.96, 39.64], [-2.38, -0.68, 38.99], [-0.89, 0.87, 37.34], [-2.39, -0.67, 36.69], [-0.89, 5.51, 35.77], [-8.32, 0.87, 34.91], [-0.9, 5.5, 34.05], [-2.37, -0.75, 33.09], [-0.79, 3.95, 32.55], [-8.33, -0.68, 43.76], [-0.89, 0.86, 43.26], [-8.33, -2.22, 42.3], [-0.89, 2.41, 41.4], [-8.33, -2.23, 40.57], [-0.89, 0.87, 39.64], [-2.38, 2.42, 38.99], [-0.89, 3.96, 37.34], [-2.38, 2.41, 36.69], [-0.89, 2.41, 35.77], [-8.33, -2.23, 34.92], [-0.88, 2.41, 34.05], [-2.37, 2.47, 33.17], [-0.99, 0.87, 32.55], [-2.38, -0.68, 43.76], [-3.86, 3.96, 43.26], [-2.38, 3.96, 42.3], [-3.87, -0.68, 41.4], [-2.38, 3.96, 40.57], [-3.87, 3.96, 39.64], [-5.35, -0.68, 38.99], [-3.87, 0.87, 37.34], [-5.35, -0.67, 36.68], [-3.87, -0.68, 35.73], [-2.38, 3.96, 34.92], [-3.88, -0.68, 33.97], [-5.35, -0.74, 32.99], [-3.8, 3.94, 32.45], [-2.38, 2.41, 43.76], [-3.86, 0.86, 43.26], [-2.38, 0.87, 42.3], [-3.87, 2.41, 41.4], [-2.38, 0.87, 40.57], [-3.87, 0.87, 39.64], [-5.35, 2.42, 38.99], [-3.87, 3.96, 37.34], [-5.35, 2.41, 36.68], [-3.87, 2.41, 35.75], [-2.38, 0.87, 34.91], [-3.87, 2.4, 34.02], [-5.35, 2.47, 33.14], [-3.84, 0.89, 32.38]], "largest_force_eV_per_A": 0.063}, "notes_on_the_results": {"warnings": ["The Fermi level has reached r²SCAN's own conduction band, whose carriers hold it back, so the barriers are less sure. The edges are read just behind the relaxed atoms."]}, "run_times": ["structure search with the learned potential PET-MAD and D3 (184 atoms): 250 s on 16 vCPUs (AMD EPYC).", "r²SCAN+rVV10 potentials and edges of a bulk crystal in our DFT code (5 atoms): 5 s on 16 vCPUs (AMD EPYC).", "HSE06 band edges of a bulk crystal in our DFT code (5 atoms): 7 s on 16 vCPUs (AMD EPYC).", "r²SCAN+rVV10 relaxation of a slab in our DFT code, 3 runs (84 to 184 atoms): 93 to 2,334 s each on 16 vCPUs (AMD EPYC, Intel Xeon).", "r²SCAN+rVV10 single point of a slab in our DFT code (184 atoms): 500 s on 60 vCPUs (Intel Xeon).", "r²SCAN+rVV10 single point of a slab in our DFT code, 2 runs (84 to 100 atoms): 87 to 115 s each on 16 vCPUs (AMD EPYC, Intel Xeon)."]}